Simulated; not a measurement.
{"formula": "Ni2SnBi", "space_group": "Pmmn", "property": "plasma frequency and Fermi velocity", "method": {"name": "r²SCAN", "program": "The DFT code and BoltzTraP2 26.3.1", "known_error": "In our tests on 28 metals, its plasma frequencies missed the measured ones by 13% in the median and were mostly too high, most of all in the magnets Fe and FeSn, at 1.7 and 2.6 times the measured."}, "notes": ["BoltzTraP2 interpolated the bands from 595 irreducible k-points. The sums over the Fermi surface are at 300 K, without spin–orbit coupling. The plasma frequency is Drude's, unscreened. All electrons are taken to have one mean free path λ, which isn't calculated. Correlations that make electrons heavier are left out."], "structure": {"origin_choice": 2, "cell": {"a": 4.028, "b": 5.115, "c": 7}, "sites": [["Ni", "4e", 0.25, 0.5054, 0.2416], ["Sn", "2a", 0.25, 0.25, 0.9217], ["Bi", "2b", 0.25, 0.75, 0.5891]], "relaxed_in": "r²SCAN", "starting_structure": "a guess, made by putting other elements into another crystal's structure, and relaxing or resizing it with learned potentials"}, "values": {"plasma_frequency_eV": 5.33, "rms_fermi_velocity_1e5_m_per_s": 5.83, "resistivity_times_mean_free_path_1e-16_ohm_m2": 11.3, "lowest_plasma_frequency_eV": 4.34, "highest_plasma_frequency_eV": 6.33, "resistivity_times_mean_free_path_along_best_axis_1e-16_ohm_m2": 8.07, "resistivity_times_mean_free_path_along_worst_axis_1e-16_ohm_m2": 16.6}, "ground_state": {"method": "r²SCAN", "program": "dft", "energy_above_hull_meV_per_atom": 42, "magnetic_order": "none"}, "notes_on_the_results": {"notes": ["The plasma frequency is 6.33 eV along a, 5.14 along c and 4.34 along b, with a root mean square of 5.33. On their own k-mesh, these sums have 0.58 states per eV and atom at the Fermi level.", "The resistivity times λ is 8.07 × 10⁻¹⁶ Ω m² along a, 12.5 along c and 16.6 along b, with a harmonic mean of 11.3."]}, "run_times": {"this_property": ["r²SCAN single point with band energies (8 atoms, 320 k-points, bands at 100 k-points): 24 s on 4 vCPUs (AMD EPYC).", "r²SCAN single point with band energies, 4 runs (8 atoms, 320 k-points): from 11 s (bands at 246 k-points) to 18 s (bands at 320 k-points) on 16 vCPUs (AMD EPYC), summing to 59 s.", "BoltzTraP2, band interpolation and Boltzmann transport, 3 runs (8 atoms): from 10 s (8 bands, 595 irreducible k-points) to 17 s (7 bands, 246 irreducible k-points) on 4 vCPUs (AMD EPYC), summing to 42 s.", "Together these used 20 vCPU-minutes."]}}